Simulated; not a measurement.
{"formula": "Fr2Bi2O5", "space_group": "P1", "property": "band gap", "method": {"name": "HSE06, without phonons or spin–orbit coupling, but for the values that name the coupling", "program": "dft", "known_error": "In our tests on 150 semiconductors to which it gave 1 to 4 eV, HSE06 missed the measured gap by 0.3 eV on average, and was up to about 1 eV too narrow in ionic ones."}, "notes": ["HSE06's band edges were sought on its k-mesh, at points where the ground state's bands lie at or near their edges, and where its own levels pointed to a narrower gap. So a place that symmetry doesn't fix is usually taken from those bands, and is only rough.", "The change that spin–orbit coupling makes to the gap is from HSE06 made self-consistent with it.", "Coordinates of k are in the reciprocal axes of the conventional cell.", "The remaining notes are on the crystal's structure and ground state.", "Nearly all the compounds of Fr from which the hull is built are copies of like elements' compounds, so a missing competing phase is likelier than usual."], "values": {"band_gap_eV": 3.12, "gap_type": "indirect", "valence_top_at": "zone-boundary point k = (0, 0.5, 0.5)", "conduction_bottom_at": "Γ", "least_direct_gap_eV": 3.32, "least_direct_gap_at": "near k = (0.19, 0.34, 0.07)", "band_gap_with_spin_orbit_eV": 3.09, "least_direct_gap_with_spin_orbit_eV": 3.23}, "structure": {"cell": {"a": 5.909, "b": 6.651, "c": 6.955, "alpha": 65.49, "beta": 69.51, "gamma": 62.05}, "sites": [["Fr", "1a", 0, 0, 0], ["Fr", "1a", 0.2302, 0.281, 0.2864], ["Bi", "1a", 0.42, 0.5265, 0.6177], ["Bi", "1a", 0.7677, 0.7611, 0.6956], ["O", "1a", 0.0557, 0.4827, 0.8569], ["O", "1a", 0.0972, 0.8522, 0.5037], ["O", "1a", 0.5041, 0.5719, 0.8647], ["O", "1a", 0.5524, 0.0525, 0.7907], ["O", "1a", 0.6929, 0.7449, 0.4373]], "relaxed_in": "r²SCAN", "starting_structure": "a guess, made by putting other elements into another crystal's structure, with its cell estimated from like compounds, by learned potentials and a fit to DFT's volumes"}, "ground_state": {"method": "r²SCAN", "program": "dft", "energy_above_hull_meV_per_atom": 5, "band_gap_eV": 2.27, "band_gap_with_spin_orbit_eV": 2.25, "magnetic_order": "none"}, "run_times": {"this_property": ["HSE06 single point with band energies, 2 runs (9 atoms): 12 s (48 k-points, bands at 6 k-points) and 28 s (3×3×3 k-mesh, bands at 4 k-points) on 16 vCPUs.", "HSE06+SOC single point with band energies (9 atoms, 3×3×3 k-mesh, bands at 4 k-points): 13 min on 32 vCPUs (Intel Xeon).", "Together these used 7.3 vCPU-hours."]}}